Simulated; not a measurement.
{"material": "amorphous Si₆₃Sc₂₉Al₈ oxynitride with 17% N", "family": "silicate, aluminate and oxynitride glasses", "design": {"Al": 8, "Mg": 0, "Sr": 0, "La": 0, "Y": 0, "Sc": 29, "Ta": 0, "Ti": 0, "nitrogen": 17}, "nominal_atomic_percent": {"Si": 23.57, "Sc": 10.85, "Al": 2.99, "O": 51.95, "N": 10.64}, "method": "One small cell of this glass, which a learned potential quenched from the melt. r²SCAN in the DFT code relaxed the atoms without spin, in a cell whose volume the potential had set, and HSE06 was run on the result. A gap lies between a cell's highest filled and lowest empty levels at Γ, so tail and defect states count. The formation energy is from the elements' crystals and O₂ and N₂ molecules, with no correction. The quench is many orders of magnitude faster than any real melt's, and the glass has no hydrogen or pores, so a deposited film may be denser or lighter. This composition may crystallise, unmix or lose nitrogen when it is really melted.", "check_against_measurements": "None of these values has been checked against measurements.", "atoms_in_the_cell": {"Al": 3, "N": 9, "O": 41, "Sc": 8, "Si": 19}, "shows_crystalline_order": false, "formation_energy_ev_per_atom": -2.742, "r2scan_gap_ev": 3.875, "hse06_gap_ev": 5.096, "relaxation": {"converged": true, "steps": 8, "energy_change_ev": -0.102, "largest_force_left_ev_per_angstrom": 0.044}, "structure_from_the_learned_potential": {"cubic_cell_side_angstrom": 10.128, "positions_angstrom": {"Al": [[8.677, 2.956, 8.222], [0.534, 4.703, 5.547], [6.421, 2.352, 6.06]], "N": [[6.429, 1.613, 2.598], [8.251, 4.045, 2.49], [5.393, 0.36, 8.611], [9.524, 7.009, 8.477], [1.337, 5.199, 9.772], [5.585, 7.167, 8.55], [0.416, 3.123, 4.463], [9.76, 1.736, 2.196], [1.504, 1.098, 5.578]], "O": [[2.624, 3.726, 5.616], [0.673, 4.794, 7.229], [6.571, 9.983, 0.655], [6.781, 6.208, 3.211], [9.115, 0.739, 4.652], [5.743, 9.158, 3.126], [8.293, 9.601, 2.501], [9.601, 2.343, 6.903], [3.666, 6.868, 3.173], [1.459, 7.418, 1.255], [7.168, 2.296, 7.645], [3.844, 2.415, 7.55], [5.393, 0.95, 5.981], [5.296, 3.722, 5.802], [2.665, 7.554, 8.869], [0.8, 4.252, 2.082], [7.41, 3.038, 4.758], [4.057, 5.183, 7.424], [9.0, 7.828, 5.802], [9.665, 7.219, 3.205], [5.382, 6.734, 5.684], [1.189, 2.476, 0.155], [8.471, 9.382, 7.815], [2.719, 8.773, 4.894], [8.868, 4.534, 8.939], [0.019, 9.965, 0.337], [4.381, 8.712, 0.361], [8.925, 5.327, 5.096], [0.67, 9.416, 2.982], [1.051, 6.309, 4.918], [3.036, 2.059, 3.522], [3.258, 3.961, 1.318], [6.852, 5.39, 7.206], [3.753, 6.29, 0.367], [4.099, 1.11, 0.785], [6.395, 5.342, 0.775], [5.549, 3.941, 3.06], [8.846, 1.876, 9.624], [8.463, 6.614, 0.963], [0.849, 8.958, 6.908], [3.258, 9.952, 7.148]], "Sc": [[6.829, 5.193, 5.057], [7.424, 0.494, 8.816], [1.737, 7.636, 3.373], [9.7, 8.233, 1.344], [7.513, 6.197, 9.142], [4.653, 8.11, 4.354], [4.697, 5.544, 2.035], [4.38, 2.38, 2.176]], "Si": [[0.102, 5.455, 8.561], [4.231, 7.519, 9.434], [4.469, 0.874, 7.334], [10.081, 1.427, 0.508], [2.136, 6.636, 0.011], [9.536, 8.275, 7.324], [5.391, 6.161, 7.229], [9.579, 0.313, 3.132], [7.584, 5.59, 1.905], [3.918, 3.767, 6.654], [1.715, 3.914, 0.756], [10.041, 1.723, 5.535], [4.989, 0.032, 0.051], [2.096, 2.435, 4.699], [9.816, 3.334, 2.805], [2.057, 9.68, 6.108], [6.964, 3.053, 3.158], [6.723, 0.005, 2.325], [9.573, 6.79, 4.73]]}}, "structure_relaxed_by_dft": {"cubic_cell_side_angstrom": 10.128, "positions_angstrom": {"Al": [[8.658, 2.961, 8.231], [0.668, 4.7, 5.561], [6.406, 2.335, 6.031]], "N": [[6.44, 1.61, 2.58], [8.252, 4.081, 2.505], [5.387, 0.364, 8.601], [9.544, 7.009, 8.45], [1.32, 5.205, 9.799], [5.568, 7.154, 8.552], [0.417, 3.128, 4.472], [9.741, 1.744, 2.222], [1.512, 1.101, 5.568]], "O": [[2.603, 3.761, 5.588], [0.742, 4.807, 7.247], [6.569, 9.956, 0.647], [6.788, 6.236, 3.25], [9.112, 0.754, 4.69], [5.722, 9.167, 3.116], [8.282, 9.6, 2.54], [9.629, 2.356, 6.937], [3.674, 6.865, 3.173], [1.462, 7.44, 1.261], [7.16, 2.296, 7.621], [3.82, 2.4, 7.491], [5.387, 0.933, 5.967], [5.286, 3.713, 5.771], [2.651, 7.538, 8.871], [0.813, 4.227, 2.096], [7.397, 3.049, 4.742], [4.051, 5.168, 7.422], [9.013, 7.816, 5.782], [9.673, 7.179, 3.198], [5.39, 6.717, 5.686], [1.157, 2.467, 0.161], [8.471, 9.376, 7.797], [2.737, 8.783, 4.869], [8.878, 4.553, 8.922], [10.073, 9.968, 0.352], [4.355, 8.713, 0.349], [8.966, 5.313, 5.138], [0.65, 9.419, 3.012], [1.085, 6.322, 4.91], [3.045, 2.046, 3.528], [3.253, 3.939, 1.301], [6.844, 5.382, 7.221], [3.736, 6.301, 0.394], [4.105, 1.095, 0.793], [6.399, 5.378, 0.803], [5.549, 3.937, 3.016], [8.802, 1.897, 9.647], [8.451, 6.65, 0.97], [0.855, 8.951, 6.874], [3.275, 9.923, 7.128]], "Sc": [[6.876, 5.198, 5.092], [7.424, 0.491, 8.797], [1.758, 7.657, 3.371], [9.702, 8.252, 1.366], [7.505, 6.201, 9.162], [4.679, 8.091, 4.344], [4.681, 5.51, 2.014], [4.372, 2.359, 2.174]], "Si": [[0.114, 5.461, 8.553], [4.219, 7.509, 9.437], [4.471, 0.864, 7.314], [10.037, 1.434, 0.523], [2.127, 6.641, 0.023], [9.539, 8.278, 7.299], [5.384, 6.151, 7.232], [9.558, 0.322, 3.168], [7.588, 5.634, 1.941], [3.916, 3.765, 6.631], [1.704, 3.902, 0.75], [10.052, 1.745, 5.563], [4.987, 0.03, 0.038], [2.089, 2.432, 4.683], [9.802, 3.35, 2.822], [2.065, 9.678, 6.094], [6.958, 3.059, 3.134], [6.719, 10.125, 2.313], [9.597, 6.762, 4.727]]}}, "run_times": ["a learned potential's quench at 7 K/ps in LAMMPS, 4 melts to a run, 4 runs (398 to 401 atoms): 4,934 to 5,042 s each on 4 vCPUs (AMD EPYC).", "a learned potential's quench of 6 small cells in LAMMPS (80 atoms): 306 s on 4 vCPUs (AMD EPYC).", "r²SCAN relaxation, 6 runs (78 to 80 atoms): 20 to 70 s each on 16 vCPUs (AMD EPYC, Intel Xeon).", "r²SCAN single point, 6 runs (78 to 80 atoms): 6 to 14 s each on 16 vCPUs (AMD EPYC, Intel Xeon).", "HSE06 single point, 6 runs (78 to 80 atoms): 14 to 27 s each on 16 vCPUs (AMD EPYC, Intel Xeon)."]}